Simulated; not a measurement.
{"reaction": "CuCl + NH3 → CuH(NH2)Cl", "what": "Oxidative addition in the gas: the metal inserts into the N–H bond of NH3.", "about": "One reaction of two uncharged molecules in the gas. The first is a precursor for atomic layer or chemical vapour deposition, a fragment of one or the product of its earlier exchanges, and the other a co-reactant, etchant, by-product or radical that it may meet. Such reactions run where doses overlap, and are only analogues of those on a surface. The reaction was listed by rule, so the same pair may react faster in another way, and its molecules may never have been made. Each is taken as a monomer, though some, such as BH3 and many of Al's, dimerise. Formulas show which atoms are joined, and no multiple bonds.", "method": {"program": "PySCF 2.15.1, in Gaussian basis sets with density fitting. Elements beyond Kr have scalar-relativistic core potentials, and lighter ones no relativity.", "search": "The learned potential OrbMol-v2 searched each molecule's shapes, conformers and spins. It sought the path from random guesses with the bonds half made, and by drawing the free molecules together, and followed each saddle down on both sides. Isomers of one complex are taken to interconvert freely.", "structures": "The lowest few forms of each molecule and the lowest path's saddles were relaxed in ωB97X-D3(BJ), in def2-TZVP with def2-SVP on C and H. So were that path's intermediates, and the reactants' complex and the deepest one where the potential binds them by over 34 kJ/mol, in one whole spin. That functional also gave the harmonic vibrations (by finite differences), the dipoles, the Mayer bond orders and the Hirshfeld charges, whose free atoms are spherical, spin-restricted Hartree–Fock ones.", "energies": "Single points on those structures in def2-TZVPD, with no counterpoise correction. ωB97M-V is the main method, and each molecule has the spin that is lowest in it. Open shells are unrestricted, and so is a singlet saddle, pair's complex or molecule with a partly filled d shell, where ωB97X-D3(BJ) finds that lower. Those states were tested for stability only in that functional, from which the others start. The d⁰ molecules of Cr, Ru and Os were tested too, unless a doubt says otherwise, but are taken as open shells only where all four functionals prefer that by 8 kJ/mol or more, since exact exchange favours it. Other singlet molecules are restricted and untested. r²SCAN has no exact exchange, and usually puts barriers too low. Spin–orbit coupling is left out, but for the levels of free O, OH and halogen atoms, which are from separate first-order PBE0 runs in our DFT code.", "CCSD(T)": "On restricted Hartree–Fock orbitals with a frozen core, in def2-TZVPP, plus MP2's change on going to def2-QZVPP. It isn't extrapolated to a complete basis. Transition metals' outer s and p shells, and the d shells of Ga to Br and In to I, are correlated in these valence bases with no counterpoise correction, which overbinds their saddles and complexes (by up to 26 kJ/mol, or 39%, in a few tests in MP2).", "thermal_terms": "Ideal gases at 1 bar, of rigid rotors with unscaled harmonic vibrations, each in one conformer. The entropy of modes under about 100 cm⁻¹ is damped by Grimme's formula. All the methods share these terms.", "rates": "Transition-state theory from the free reactants over each saddle, with Eckart's tunnelling. That is in series with their meeting, as hard spheres 5 Å across, and with the products' parting, by detailed balance with such a meeting (or for a single product, with its falling apart at kT/h). They're forward rates, in the limit of high pressure, with any complex in a steady state. An error of 10 kJ/mol changes one eightfold at 300 °C. The shared entropies' error can be tenfold too, and isn't in the spread."}, "known_errors": ["Against measurements on small molecules, ωB97M-V missed three of our five marks. Its reaction enthalpies are off by 7 kJ/mol on average (8%) in 27 cases with no transition metal, which passed, and by 20 (24%) in 14 with one, which missed. Its 16 rates of abstraction are off threefold on average, which passed. Its 12 other rates are off twentyfold, and their changes between like cases by 106%, which missed. The worst are its only two of transition metals: Ti(NMe2)4 with NH3 is ten million times too slow, for no known reason, and Fe(CO)4 with H2, which changes spin, 20,000 times too fast. Its 20 activation energies are off by 7 kJ/mol (42%), which missed. In that order CCSD(T), which lacks that Ti case, is off by 6%, 16%, elevenfold, eightfold and 21%. Four more cases have no calculated rate. Nearly all the rates are of silanes and germanes, and none is of Mo, W, Ru, Rh or Ir, nor of an exchange between centres, a silylation, an addition to an oxo or a transfer of O.", "In 47 random cases with a rate, most of them small, a separate search from other random starts gave one over ten times higher in 1 (2%), by 300,000 times, and over ten times lower in 2.", "DFT refines only the potential's lowest saddle for a stage, unless that fails. "], "caution": "Some of these results are doubtful; see the notes after them.", "molecules": {"CuCl": {"spin": "singlet", "charges_e": ["Cu +0.42"], "dipole_D": 5.57, "symmetry_number": 1}, "NH3": {"spin": "singlet", "reacting_bonds": ["N–H 1.01 Å, order 1.00"], "charges_e": ["N -0.33"], "dipole_D": 1.7, "symmetry_number": 3}, "CuH(NH2)Cl": {"spin": "triplet", "reacting_bonds": ["Cu–N 1.86 Å, order 0.69", "Cu–H 1.56 Å, order 0.76"], "charges_e": ["Cu +0.46"], "dipole_D": 5.74, "symmetry_number": 1}}, "the_parted_bond_in_the_product": "N–H 2.49 Å, order 0.03", "reaction_enthalpy_at_298_K_kJ_mol": {"ωB97M-V": 211.4, "PW6B95-D3(BJ)": 199.3, "PBE0-D3(BJ)": 183.1, "r²SCAN-D4": 119.3, "CCSD(T)": 206.8, "range": "92.1 kJ/mol, 50% of their mean size", "signs": "agree"}, "of_which_zero_point_kJ_mol": -13.5, "reaction_entropy_at_298_K_J_mol_K": -100.9, "ωB97M-V_reaction_free_energy_at_1_bar_kJ_mol": {"100 °C": 249.3, "200 °C": 259.4, "300 °C": 269.3, "400 °C": 278.9}, "paths": [{"whole_spin": "singlet", "tries": 240, "path": "None was found, which doesn't show that the reaction is slow.", "lowest_complexes_found": [{"what": "the reactants' complex", "enthalpy_over_the_free_reactants_at_298_K_kJ_mol": {"ωB97M-V": -160.1, "PW6B95-D3(BJ)": -157.6, "PBE0-D3(BJ)": -165.0, "r²SCAN-D4": -183.2, "range": "25.6 kJ/mol, 15% of their mean size", "signs": "agree"}, "entropy_at_298_K_J_mol_K": -136.4, "parting": ["N–H 1.02 Å, order 0.98"], "forming": ["Cu–N 1.95 Å, order 0.49", "Cu–H 2.51 Å, order 0.00"], "charge_on_the_first_reactants_atoms_e": -0.22}]}, {"whole_spin": "triplet", "tries": 192, "path": "The lowest found. A lower one may exist.", "stages": [{"saddle_between": "the reactants' complex and the product, by descents in DFT", "imaginary_mode_cm-1": "1640i", "enthalpy_over_the_free_reactants_at_298_K_kJ_mol": {"ωB97M-V": 276.5, "PW6B95-D3(BJ)": 259.9, "PBE0-D3(BJ)": 241.0, "r²SCAN-D4": 193.5, "CCSD(T)": 269.0, "range": "83.0 kJ/mol, 33% of their mean size", "signs": "agree"}, "of_which_zero_point_kJ_mol": -13.7, "entropy_at_298_K_J_mol_K": -115.4, "parting": ["N–H 1.40 Å, order 0.27"], "forming": ["Cu–N 1.91 Å, order 0.57", "Cu–H 1.73 Å, order 0.66"], "charge_on_the_first_reactants_atoms_e": 0.04, "spin_on_them": 1.16, "structure_Å": "Cu 0.00 0.00 0.00; Cl 0.32 -0.44 2.03; N -1.50 -0.76 -0.91; H -1.51 -1.72 -1.25; H -0.63 0.08 -1.61; H -2.45 -0.39 -0.81"}]}], "rates": {"whole_spin": "triplet", "caution": "The singlet path has no rate, and may lie lower, so the real rate may be far higher than the one given.", "°C": [100, 200, 300, 400], "log10_rate_constant_cm3_per_molecule_and_s": {"ωB97M-V": [-50.2, -42.2, -36.9, -33.1], "PW6B95-D3(BJ)": [-47.9, -40.4, -35.4, -31.8], "PBE0-D3(BJ)": [-45.2, -38.3, -33.7, -30.4], "r²SCAN-D4": [-38.5, -33.1, -29.3, -26.7], "CCSD(T)": [-49.2, -41.4, -36.2, -32.5], "range": [11.7, 9.1, 7.6, 6.4]}, "ωB97M-V_log10_chance_per_collision": [-40.9, -33.0, -27.8, -24.0], "ωB97M-V_limited_at_300_°C_by": "a saddle", "ωB97M-V_tunnelling_factor_at_the_highest_saddle": [9.0, 3.3, 2.2, 1.7]}, "doubts": ["A single product has to lose its energy in collisions, so at a reactor's low pressure the rate can be far lower, or the product may fall apart in another way.", "The singlet path has no rate, and may lie lower, so the real rate may be far higher than the one given.", "Some of these results are doubtful; see the notes after them."], "notes_on_the_results": {"caution": ["No singlet minimum was found for CuH(NH2)Cl. In ωB97X-D3(BJ) every such start rearranged, the best to a form at least 388 kJ/mol lower, in which a new H–N bond has formed and a ligand has left the Cu. So the values below are for a high-lying triplet, and not for what the pair would really form."], "doubts": ["CCSD(T) is unsure for CuH(NH2)Cl, whose T1 diagnostic is 0.060.", "In ωB97X-D3(BJ) CuH(NH2)Cl has a singlet form at least 388 kJ/mol lower, in which a new H–N bond has formed and a ligand has left the Cu, so it may not last.", "The rate is the triplet path's, which the reactants in their lowest spins can reach only by a change of spin. That crossing wasn't calculated, and can make it far slower.", "At 100 °C and 1 bar a complex's free energy in ωB97M-V is 109 kJ/mol under both the free reactants' and the products'. So once collisions have cooled it the pair can be held there, and the products may come far more slowly than this rate, which counts only free reactants."]}, "run_times": ["search over shapes, conformers and spins, with the learned potential OrbMol-v2, 3 runs (2 to 6 atoms): 8 to 28 s each on 4 vCPUs (AMD EPYC).", "ωB97X-D3(BJ) relaxations and vibrations, and single points in four functionals, in PySCF, 2 runs (2 to 6 atoms): 22 to 459 s each on 16 vCPUs (AMD EPYC).", "ωB97X-D3(BJ) relaxations and vibrations, and single points in four functionals, in PySCF (4 atoms): 16 s on 4 vCPUs (AMD EPYC).", "search for a reaction's path, with the learned potential OrbMol-v2, 4 runs (6 atoms): 96 to 231 s each on 16 vCPUs (AMD EPYC, Intel Xeon).", "ωB97X-D3(BJ) relaxation of a complex, its vibrations, and single points in four functionals, in PySCF (6 atoms): 138 s on 4 vCPUs (AMD EPYC).", "ωB97X-D3(BJ) saddle search and vibrations, and single points in four functionals, in PySCF (6 atoms): 600 s on 4 vCPUs (AMD EPYC).", "CCSD(T) in a triple-zeta basis, and MP2 in that and a quadruple-zeta one, in PySCF, 2 runs (6 atoms): 1,101 to 1,250 s each on 8 vCPUs (Intel Xeon).", "CCSD(T) in a triple-zeta basis, and MP2 in that and a quadruple-zeta one, in PySCF, 2 runs (2 to 4 atoms): 8 to 59 s each on 4 vCPUs (AMD EPYC)."]}